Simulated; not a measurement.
{"subject": "Segregation of Mo to the Σ9 (221)[1-10] symmetric tilt boundary of Cu (fcc)", "series": ["Guests at the Σ9 (221)[1-10] symmetric tilt boundary of Cu (fcc), in which the guest changes", "Mo at the grain boundaries of Cu (fcc), in which the boundary changes", "Mo at the Σ9 (221)[1-10] symmetric tilt boundary of fcc metals, in which the host changes"], "method": "Plane-wave PAW r²SCAN, at a cutoff of 450 eV, with no spin–orbit coupling, zero-point energy or entropy. The periodic cell has 160 sites and one guest for every 0.77 nm² of the boundary, 9.1 Å from its images. Its size is fixed, and its second boundary, whose atoms are held, is 12.2 Å away. The learned potential PET-MAD proposed forms at the boundary from 21 starts. r²SCAN relaxed 6 of those forms, mostly the likeliest to be lowest. The perfect crystal, in a cell of 108 sites, was searched likewise. The starts had the guest both on sites and in holes, and an atom that it replaces goes to the perfect crystal. A guest beside a vacancy wasn't tried, and a large one may lie lower there. Relaxations ran to 0.015 eV/Å, looser than the program's default, on 5 k-points with a Gaussian smearing of 0.25 eV. Each energy is a single point on 31 k-points, at a smearing of 0.15 eV, with a search for lower electronic states, extrapolated to no smearing. In those the program solves a few k-points and interpolates to the rest, which isn't its default, and the search's trials take a coarser mesh. The other cells' meshes are about as dense. The other methods are such single points on r²SCAN's lowest structures, scaled to their own volume of Cu: PBEsol (360 eV, lengths × 0.9964) and RPBE (360 eV, lengths × 1.0269). Neighbours are an element's atoms up to 1.25 times as far as its nearest. A segregation energy is a form's energy less that of the guest's lowest form in the perfect crystal, so a negative one means that the boundary binds it. Whether the guest would dissolve or precipitate isn't tested.", "known_errors": "In our tests on 14 cases in metals, twice the area moved the lowest segregation energy by 0.04 eV on average (6% of the mean size, and at most 0.20 eV), and the change in the work of separation by 0.05 eV on average (5% of the mean size, and at most 0.39 eV). Harder searches on other potentials found a form over 0.05 eV lower, in the bulk or at the boundary, in none of 40 random cases, and on the faces in 1 of 40.", "lab_check": "This sort missed its lab check, of segregation energies in metals. Differences between guests' enthalpies in one metal were off by 0.43 eV, or 139% of their measured size. The median of three of our higher-energy boundaries stood for a polycrystal. Ours is the lowest site's energy at 0 K, while a measurement is made hot, and averages over many sites.", "clean_boundary": {"method": "r²SCAN", "crystal": "fcc", "sigma": 9, "disorientation_deg": 38.94, "energy_J_m2": 0.876, "excess_volume_A": 0.25, "work_of_separation_J_m2": 2.66, "roomiest_hole_radius_A": 1.96, "roomiest_hole_radius_in_the_bulk_A": 1.79, "repeat_in_coincidence_cells": 1, "found_by": "A search of 1,177 trials on interatomic potentials, ranked by the learned PET-MAD, varied the grains' slide, the boundary's number of atoms and its repeat, at the crystal's composition. r²SCAN relaxed the lowest candidates, and this is the lowest of those that ended soundly, or the simplest that ties with it."}, "doubts": ["Some of these results are doubtful; see the notes after them."], "in_the_perfect_crystal": [{"form": "in place of Cu", "r²SCAN": {"site_without_the_guest": {"neighbours": "12 Cu at a mean 2.53 Å", "Voronoi_volume_A3": 11.4}, "guest_to_neighbours_A": {"Cu": [2.57, 2.57, 2.57, 2.57, 2.57, 2.57, 2.57, 2.57, 2.57, 2.57, 2.57, 2.57]}, "guest_Voronoi_volume_A3": 12.0, "largest_move_of_the_host_A": 0.05, "guest_Bader_charge_e": 0.55, "guest_Hirshfeld_moment_muB": 0.0}, "PBEsol": {"guest_Hirshfeld_moment_muB": 0.0}, "RPBE": {"guest_Hirshfeld_moment_muB": 0.0}}], "at_the_boundary": [{"form": "in place of Cu, 1.1 Å from the plane (the roomiest site)", "such_places_per_nm2": 10.43, "r²SCAN": {"site_without_the_guest": {"neighbours": "10 Cu at a mean 2.50 Å", "Voronoi_volume_A3": 12.4}, "guest_off_that_site_A": 0.33, "guest_to_neighbours_A": {"Cu": [2.43, 2.53, 2.53, 2.59, 2.59, 2.68, 2.68, 2.72, 2.73, 2.75, 2.76]}, "guest_Voronoi_volume_A3": 13.5, "largest_move_of_the_host_A": 0.27, "guest_Bader_charge_e": 0.63, "guest_Hirshfeld_moment_muB": 0.67, "segregation_energy_eV": -0.2}, "PBEsol": {"guest_Hirshfeld_moment_muB": 0.0}}, {"form": "in place of Cu, 3.4 Å from the plane", "such_places_per_nm2": 10.43, "r²SCAN": {"site_without_the_guest": {"neighbours": "12 Cu at a mean 2.54 Å", "Voronoi_volume_A3": 11.5}, "guest_to_neighbours_A": {"Cu": [2.56, 2.57, 2.57, 2.57, 2.57, 2.57, 2.57, 2.59, 2.59, 2.61, 2.61, 2.61]}, "guest_Voronoi_volume_A3": 12.2, "largest_move_of_the_host_A": 0.12, "guest_Bader_charge_e": 0.57, "guest_Hirshfeld_moment_muB": 0.0, "segregation_energy_eV": -0.19}}, {"form": "in place of Cu, 1.6 Å from the plane", "such_places_per_nm2": 10.43, "r²SCAN": {"site_without_the_guest": {"neighbours": "12 Cu at a mean 2.58 Å", "Voronoi_volume_A3": 12.1}, "guest_to_neighbours_A": {"Cu": [2.53, 2.53, 2.54, 2.55, 2.56, 2.56, 2.65, 2.66, 2.67, 2.67, 2.67, 2.89]}, "guest_Voronoi_volume_A3": 13.0, "largest_move_of_the_host_A": 0.14, "guest_Bader_charge_e": 0.58, "guest_Hirshfeld_moment_muB": 0.38, "segregation_energy_eV": -0.15}}, {"form": "in place of Cu, 2.9 Å from the plane (the tightest site)", "such_places_per_nm2": 10.43, "r²SCAN": {"site_without_the_guest": {"neighbours": "12 Cu at a mean 2.52 Å", "Voronoi_volume_A3": 11.3}, "guest_to_neighbours_A": {"Cu": [2.51, 2.56, 2.57, 2.57, 2.57, 2.57, 2.57, 2.58, 2.58, 2.59, 2.59, 2.59]}, "guest_Voronoi_volume_A3": 12.0, "largest_move_of_the_host_A": 0.1, "guest_Bader_charge_e": 0.58, "guest_Hirshfeld_moment_muB": 0.0, "segregation_energy_eV": -0.1}}, {"form": "in place of Cu, 2.2 Å from the plane", "such_places_per_nm2": 10.43, "r²SCAN": {"site_without_the_guest": {"neighbours": "11 Cu at a mean 2.52 Å", "Voronoi_volume_A3": 12.0}, "guest_to_neighbours_A": {"Cu": [2.51, 2.52, 2.53, 2.53, 2.55, 2.55, 2.6, 2.61, 2.61, 2.61, 2.65]}, "guest_Voronoi_volume_A3": 12.7, "largest_move_of_the_host_A": 0.15, "guest_Bader_charge_e": 0.56, "guest_Hirshfeld_moment_muB": 0.0, "segregation_energy_eV": -0.07}}, {"form": "in place of Cu, 0.5 Å from the plane", "such_places_per_nm2": 10.43, "r²SCAN": {"site_without_the_guest": {"neighbours": "10 Cu at a mean 2.47 Å", "Voronoi_volume_A3": 11.7}, "guest_to_neighbours_A": {"Cu": [2.42, 2.49, 2.49, 2.57, 2.57, 2.57, 2.57, 2.58, 2.59, 2.59]}, "guest_Voronoi_volume_A3": 12.9, "largest_move_of_the_host_A": 0.2, "guest_Bader_charge_e": 0.55, "guest_Hirshfeld_moment_muB": 0.0, "segregation_energy_eV": 0.17}}], "lowest_form": {"segregation_energy_eV": {"r²SCAN": -0.2, "PBEsol": -0.2}, "agreement": "The methods agree on the sign. In r²SCAN and PBEsol the boundary binds the guest. They span 0.00 eV, or 0% of the largest."}, "cohesion": {"method": "The cell is parted at the weakest cut that was found for the clean boundary (others may be as weak) by 13 Å of vacuum, with a dipole correction, and relaxed. The change in the work of separation is the guest's energy on the faces less that in its lowest form at the boundary (Rice and Wang's measure), so a positive one strengthens it and a negative one embrittles it. This is ideal brittle parting, with no plasticity, and it matters only as far as the guest gathers there. r²SCAN relaxed 4 of the potential's forms on the faces.", "lab_check": "This sort passed its lab check, of the sign of a guest's effect on cohesion in metals. Most of those measurements are loose, and the size of the change is unchecked.", "with_the_guest_in_its_lowest_form_on_or_just_under_either_face": {"form": "in place of Cu, 2.1 Å beneath the outermost plane of a face", "r²SCAN": {"site_without_the_guest": {"neighbours": "12 Cu at a mean 2.52 Å", "Voronoi_volume_A3": 11.4}, "guest_to_neighbours_A": {"Cu": [2.44, 2.54, 2.54, 2.57, 2.57, 2.58, 2.59, 2.6, 2.61, 2.62, 2.62, 2.65]}, "guest_Voronoi_volume_A3": 12.1, "largest_move_of_the_host_A": 0.18, "guest_Bader_charge_e": 0.61, "guest_Hirshfeld_moment_muB": 0.0, "change_in_work_function_eV": -0.14, "segregation_energy_eV": -0.2}, "PBEsol": {"guest_Hirshfeld_moment_muB": 0.0}, "RPBE": {"guest_Hirshfeld_moment_muB": 0.0}, "change_in_work_of_separation_eV_per_guest": {"r²SCAN": 0.01, "PBEsol": 0.02}, "at_this_coverage": {"r²SCAN": {"J_m2": 0.0, "percent_of_the_clean_work": 0.1}}, "agreement": "In r²SCAN and PBEsol the value is within 0.05 eV of zero."}, "with_the_guest_left_where_that_cut_finds_it": {"form": "in place of Cu, 0.3 Å beneath the outermost plane of a face", "r²SCAN": {"site_without_the_guest": {"neighbours": "9 Cu at a mean 2.51 Å"}, "guest_to_neighbours_A": {"Cu": [2.56, 2.56, 2.58, 2.58, 2.59, 2.59, 2.65, 2.67, 2.67]}, "largest_move_of_the_host_A": 0.12, "guest_Bader_charge_e": 0.51, "guest_Hirshfeld_moment_muB": 2.35, "change_in_work_function_eV": -0.01, "segregation_energy_eV": 0.25}, "PBEsol": {"guest_Hirshfeld_moment_muB": 1.47}, "RPBE": {"guest_Hirshfeld_moment_muB": 2.23}, "change_in_work_of_separation_eV_per_guest": {"r²SCAN": 0.45, "PBEsol": 0.75}, "at_this_coverage": {"r²SCAN": {"J_m2": 0.09, "percent_of_the_clean_work": 3.5}}, "agreement": "The methods agree on the sign. In r²SCAN and PBEsol it raises the work of this parting, which isn't the easiest. They span 0.30 eV, or 40% of the largest."}}, "structure": {"about": "The lowest form at the boundary, relaxed in r²SCAN, in Å, from the guest outwards. The boundary is normal to z.", "cell": [[5.057, 7.585, 0.0], [-5.057, 7.585, 0.0], [0.0, 0.0, 24.346]], "atoms": "Mo 0.00 0.00 0.00; Cu 0.00 -2.05 1.30; Cu 1.33 2.14 0.17; Cu -1.33 2.15 0.17; Cu -2.57 -0.02 -0.31; Cu 2.57 -0.01 -0.31; Cu 1.27 -2.20 -0.85; Cu -1.27 -2.20 -0.85; Cu 1.25 1.20 -2.10; Cu -1.26 1.20 -2.10; Cu 0.00 1.59 2.24; Cu 0.00 -0.90 -2.61; Cu 1.23 -0.51 2.88; Cu -1.23 -0.52 2.88; Cu 2.50 -1.82 1.25; Cu -2.51 -1.82 1.24; Cu 0.00 3.34 -1.52; Cu -2.51 1.51 2.26; Cu 2.51 1.52 2.26; Cu 2.53 -0.92 -2.66; Cu -2.54 -0.92 -2.66; Cu 1.25 3.78 1.84; Cu -1.25 3.78 1.84; Cu 2.54 3.33 -1.55; Cu -2.54 3.34 -1.55; Cu 0.00 -2.66 3.63; Cu 0.00 -4.24 -1.53; Cu 3.80 1.21 -2.15; Cu -3.80 1.21 -2.15; Cu -1.32 -3.94 1.85; Cu 1.32 -3.94 1.85; Cu -0.01 2.47 -3.89; Cu 1.25 -3.00 -3.29; Cu -1.27 -3.00 -3.29; Cu 1.25 0.35 -4.45; Cu -1.27 0.35 -4.46; Cu -0.01 0.74 4.69; Cu 3.78 -0.51 2.94; Cu -3.78 -0.52 2.94; Cu 2.51 -2.60 3.60; Cu -2.52 -2.60 3.60; Cu 1.26 2.84 4.12; Cu -1.27 2.84 4.12; Cu 2.52 2.47 -3.91; Cu -2.54 2.47 -3.91; Cu -0.01 -1.75 -5.05; Cu 2.51 0.72 4.70; Cu -2.52 0.72 4.70; Cu -1.26 5.37 -0.84; Cu 1.26 5.37 -0.84; Cu 1.25 -1.34 5.34; Cu -1.27 -1.34 5.34; Cu -1.24 -5.55 0.15; Cu 1.24 -5.55 0.15; Cu 1.26 4.57 -3.29; Cu -1.27 4.58 -3.28; Cu 3.78 0.35 -4.48; Cu -3.80 0.35 -4.47; Cu 2.52 -1.75 -5.06; Cu -2.54 -1.75 -5.06; Cu 0.00 5.81 1.26; Cu 0.00 4.99 3.61; Cu -0.01 -5.10 -3.91; Cu 1.27 -4.78 4.14; Cu -1.28 -4.78 4.14; Cu -0.01 1.62 -6.26; Cu 0.00 -6.07 2.28; Cu 3.78 -1.35 5.36; Cu -3.80 -1.35 5.36; Cu -0.01 -3.48 5.94; Cu 1.25 2.00 6.49; Cu 1.25 3.73 -5.68; Cu -1.28 2.00 6.49; Cu -1.27 3.73 -5.68; Cu 2.51 1.62 -6.26; Cu -2.54 1.63 -6.26; Cu 1.25 -0.50 -6.83; Cu -1.28 -0.50 -6.83; Cu 1.25 -3.84 -5.69; Cu -1.28 -3.84 -5.69; Cu -0.01 -0.08 7.12; Cu 0.00 6.66 -2.67; Cu -0.01 4.11 5.93; Cu 2.51 -3.47 5.93; Cu -2.54 -3.47 5.93; Cu 0.00 7.55 -0.34; Cu 2.51 -0.08 7.13; Cu -2.54 -0.08 7.13; Cu -0.01 5.83 -5.06; Cu 3.78 -0.50 -6.84; Cu -3.81 -0.50 -6.84; Cu -0.02 -2.59 -7.47; Cu 1.25 -2.19 7.71; Cu -1.28 -2.19 7.71; Cu 2.51 -2.59 -7.46; Cu -2.55 -2.59 -7.46; Cu -0.01 -6.86 4.71; Cu -0.02 0.76 -8.59; Cu -0.01 -5.96 -6.26; Cu 1.24 2.90 -8.07; Cu -1.28 2.90 -8.07; Cu 1.25 -5.59 6.50; Cu -1.28 -5.59 6.51; Cu -0.02 3.27 8.28; Cu -0.02 4.99 -7.47; Cu 2.51 0.76 -8.59; Cu -2.55 0.76 -8.59; Cu 1.24 1.18 8.91; Cu -1.28 1.18 8.91; Cu 2.51 3.26 8.28; Cu -2.55 3.26 8.28; Cu -0.02 -4.32 8.28; Cu 1.24 -4.69 -8.07; Cu 1.24 -1.36 -9.23; Cu -1.28 -4.69 -8.07; Cu -1.29 -1.36 -9.23; Cu 1.25 5.39 7.71; Cu -1.28 5.39 7.71; Cu -0.02 -0.91 9.51; Cu 3.77 1.18 8.91; Cu -3.81 1.18 8.91; Cu 2.51 -0.91 9.52; Cu -2.55 -0.91 9.51; Cu 3.77 -1.36 -9.24; Cu -3.82 -1.36 -9.24; Cu -0.01 7.50 7.13; Cu -0.03 -3.42 -9.89; Cu 1.24 -3.04 10.04; Cu -1.29 -3.04 10.04; Cu 1.24 2.00 -10.40; Cu -1.29 2.00 -10.40; Cu -0.03 4.17 -9.89; Cu 2.50 -3.42 -9.89; Cu -2.56 -3.42 -9.89; Cu -0.03 -0.05 -10.91; Cu -0.02 2.43 10.68; Cu -0.02 -6.82 -8.60; Cu 1.24 4.54 10.04; Cu -1.29 4.54 10.04; Cu 2.50 -0.05 -10.91; Cu -2.56 -0.05 -10.91; Cu 2.50 2.43 10.68; Cu -2.55 2.43 10.68; Cu 1.24 0.38 11.34; Cu -1.29 0.38 11.34; Cu -0.02 6.67 9.52; Cu -0.02 -5.16 10.68; Cu 1.24 -5.59 -10.40; Cu -1.29 -5.59 -10.40; Cu 3.77 0.38 11.34; Cu -3.82 0.38 11.34; Cu -0.03 -1.79 11.85; Cu 2.50 -1.80 11.85; Cu -2.56 -1.79 11.85; Cu 1.24 3.74 -12.00; Cu -1.29 3.74 -12.00; Cu 1.24 -3.84 -12.00; Cu -1.29 -3.84 -12.00; Cu -0.03 5.79 11.85; Cu -0.03 7.53 -10.91"}, "notes_on_the_results": {"doubts": ["In RPBE, at the boundary, there's no value. Another form or spin state lies over 0.05 eV below r²SCAN's lowest there, in that method."]}, "run_times": ["relaxations with the learned potential PET-MAD, which propose the guest's sites, 3 runs (108 to 160 atoms): 74 to 416 s each on 16 vCPUs (AMD EPYC, Intel Xeon).", "r²SCAN relaxation, 5 runs (108 to 160 atoms): 95 to 525 s each on 8 vCPUs (AMD EPYC).", "r²SCAN single point, with a search for lower electronic states, in the DFT code (108 atoms): 354 s on 16 vCPUs (AMD EPYC).", "r²SCAN single point, with a search for lower electronic states, in the DFT code, 3 runs (108 to 160 atoms): 44 to 66 s each on one H100.", "PBEsol stresses of the perfect crystal, for its lattice, in the DFT code (1 atoms): 4 s on 16 vCPUs (AMD EPYC).", "PBEsol single point, with a search for lower electronic states, in the DFT code, 2 runs (108 atoms): 319 to 643 s each on 8 vCPUs (AMD EPYC).", "RPBE stresses of the perfect crystal, for its lattice, in the DFT code (1 atoms): 5 s on 16 vCPUs (AMD EPYC).", "RPBE single point, with a search for lower electronic states, in the DFT code, 2 runs (108 atoms): 466 to 953 s each on 8 vCPUs (AMD EPYC).", "r²SCAN relaxation, 10 runs (160 atoms): 13 to 29 s each on one H200.", "r²SCAN relaxation, 3 runs (160 atoms): 10 to 32 s each on one H100.", "r²SCAN single point, with a search for lower electronic states, in the DFT code, 8 runs (160 atoms): 46 to 70 s each on one H200.", "PBEsol single point, with a search for lower electronic states, in the DFT code, 5 runs (160 atoms): 25 to 39 s each on one H200.", "RPBE single point, with a search for lower electronic states, in the DFT code, 5 runs (160 atoms): 28 to 50 s each on one H200."]}